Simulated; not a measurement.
{"property": "nucleation of a metal on a surface: a small cluster, flat against heaped", "metal": "Zn", "atoms": 2, "substrate": "bare θ-TaN(0001), ending in Ta", "series": ["Zn clusters on bare θ-TaN(0001), ending in Ta, by the number of atoms", "Clusters of 2 atoms on bare θ-TaN(0001), ending in Ta, by the metal", "Clusters of 2 Zn atoms, by the substrate"], "slab": "The slab was cut from the bulk crystal, with 7 atomic layers, and Ta outermost on both sides. The lowest 3 are held at the bulk's places. Its cell has 84 atoms. θ-TaN has the structure of WC, and isn't the usual hexagonal phase, ε. Barrier films are mostly cubic or amorphous.", "method": "Plane-wave PAW DFT, with a dipole correction, a 3×3 k-mesh and 0.15 eV of Gaussian smearing, from which the energies are extrapolated to none. PBEsol (cutoff 510 eV) chose the structures. r²SCAN+rVV10 (510 eV) and RPBE (510 eV) relaxed those again wherever they give a value, with no wider search. All are on r²SCAN+rVV10's lattice. In the DFT code each final energy had a search for lower electronic states with collinear spins, which doesn't try every magnetic order. There is no spin–orbit, zero-point or thermal term, and no vibrations were calculated. The free atom is in each method's lowest state, which needn't be the real atom's.", "search": "The learned potentials PET-MAD-S v1.6.0 and PET-OMat-S v1.0.0 (with D3) and a third one relaxed 350 random, grown and altered starts, and any that split or came within 4.3 Å of its periodic image was dropped. PBEsol at 450 eV on a 2×2 k-mesh shifted off Γ began to relax 13 of their low structures, and went on with 8, of which 4 had the full settings. A potential also chose some of the relaxations' steps, but every structure here ends on DFT's own forces (at most 0.06 eV/Å, or 0.08 in the other relaxed methods).", "definitions": "A cluster is heaped if an atom sits on top of others, or stands over 1.2 Å above one and clearly further from the slab, so an upright one counts. Any other is called flat, and can be tilted, puckered or even three-dimensional. Either may be a saddle. One under which a bond of the slab has parted counts apart, as reacted. Reactions, alloying and defects weren't searched for. But for their difference, the energies are of the lower of flat and heaped, and a positive binding is a gain.", "known_errors": "This method missed our own marks against measurements. In r²SCAN+rVV10, dimers' binding on metals had a median error of 47% (0.09 eV; always guessing the measured median gives 34%), too strong in 6 of 14, with the right sign in 10 of 11 changes over 0.1 eV. Lone atoms' binding, nearly all on metals, had a median error of 26% (0.53 eV; always guessing the measured median gives 15%), too strong in 21 of 26, with the right sign in 48 of 62 changes over 0.1 eV. Whether the flat cluster of six is the lower gave the observed wetting in 50 of 59 pairs, and wrongly said 'wets' in 9 and 'does not wet' in 0, while guessing that metals alone are wetted gets 50. No nitride, silica or passivated face was among these. A search of twice the effort from another seed, on 25 random pairs of this sort, ended over 0.1 eV lower for 8 of 129 structures and as much higher for 1 (by at most 1.2 eV, or 11% of that one's binding against free atoms). It found 6 forms that the first hadn't, and missed 3. With a denser mesh (and a metal one layer thicker) or a wider sheet, the binding per atom of 12 clusters of four against free atoms moved by at most 0.09 eV (2%). Heaped less flat moved by at most 0.11 eV (10% of its mean size), but for one case whose new search missed the lowest heap, by 2.0 eV.", "doubts": ["Some of these results are doubtful; see the notes after them."], "energies_eV": {"heaped less flat, for the whole cluster (positive if flat is lower)": {"PBEsol": 1.38, "r²SCAN+rVV10": 1.47, "RPBE": 0.94}, "binding per atom, against lone adatoms": {"PBEsol": -0.02, "r²SCAN+rVV10": -0.05, "RPBE": -0.05}, "binding of the last atom, against a lone adatom": {"PBEsol": -0.05, "r²SCAN+rVV10": -0.1, "RPBE": -0.1}, "energy per atom over the bulk metal": {"PBEsol": -0.46, "r²SCAN+rVV10": -0.53, "RPBE": -0.61}, "binding per atom, against free atoms": {"PBEsol": 2.05, "r²SCAN+rVV10": 2.22, "RPBE": 1.35}}, "agreement_on_the_sign": {"heaped less flat, for the whole cluster (positive if flat is lower)": "all 3 methods agree", "binding per atom, against lone adatoms": "too close to tell, as a value is within 0.04 eV of zero"}, "structures_in_PBEsol": {"surface_cell_ang": [[10.15, 0.0], [-5.07, 8.79]], "flat": {"shape": "a line", "raised_atoms": 0, "distances_between_neighbours_ang": [2.83], "each_atom's_nearest_in_the_slab_ang": ["Ta 2.62, Ta 2.69, Ta 2.74", "Ta 2.62, Ta 2.69, Ta 2.74"], "heights_over_the_clean_slab's_highest_atom_but_H_ang": [2.07, 2.07], "largest_move_of_a_slab_atom_but_H_ang": 0.04, "bader_charge_e": -0.41, "atoms'_Hirshfeld_moments_muB": [0.0, 0.0], "moment_of_the_cell_muB": 0.0, "work_function_eV": 4.35, "binding_within_the_cluster_lifted_off_and_frozen_eV": 0.13, "binding_of_that_frozen_cluster_to_the_slab_eV": 3.96, "distance_to_its_periodic_image_ang": 7.8, "atoms_from_its_middle_ang": ["Zn 1.23 -0.71 0.00", "Zn -1.23 0.71 0.00"], "nearest_slab_atoms_ang": ["Ta -0.40 -0.69 -2.05", "Ta -2.95 0.81 -2.06", "Ta 2.17 -2.15 -2.06", "Ta 2.18 0.83 -2.06", "Ta -0.37 2.30 -2.06"]}, "heaped": {"shape": "a line", "raised_atoms": 1, "distances_between_neighbours_ang": [2.46], "each_atom's_nearest_in_the_slab_ang": ["Ta 4.83", "Ta 2.68, Ta 2.68, Ta 2.68"], "heights_over_the_clean_slab's_highest_atom_but_H_ang": [4.52, 2.06], "largest_move_of_a_slab_atom_but_H_ang": 0.03, "bader_charge_e": -0.12, "atoms'_Hirshfeld_moments_muB": [0.0, 0.0], "moment_of_the_cell_muB": 0.0, "work_function_eV": 3.92, "binding_within_the_cluster_lifted_off_and_frozen_eV": -0.01, "binding_of_that_frozen_cluster_to_the_slab_eV": 2.73, "distance_to_its_periodic_image_ang": 10.1, "atoms_from_its_middle_ang": ["Zn 0.01 0.00 1.23", "Zn -0.01 0.00 -1.23"], "nearest_slab_atoms_ang": ["Ta -1.73 0.00 -3.29", "Ta 0.85 -1.49 -3.29", "Ta 0.85 1.49 -3.29"]}}, "lone_adatom": {"binding_against_the_free_atom_eV": {"PBEsol": 2.07, "r²SCAN+rVV10": 2.26, "RPBE": 1.4}, "in_PBEsol": {"each_atom's_nearest_in_the_slab_ang": ["Ta 2.66, Ta 2.67, Ta 2.67"], "heights_over_the_clean_slab's_highest_atom_but_H_ang": [2.03], "largest_move_of_a_slab_atom_but_H_ang": 0.04, "bader_charge_e": -0.19, "atoms'_Hirshfeld_moments_muB": [0.0], "moment_of_the_cell_muB": 0.0, "work_function_eV": 4.66}}, "free_atom's_unpaired_electrons": {"PBEsol": 0.0, "r²SCAN+rVV10": 0.0, "RPBE": 0.0}, "bulk_metal_cohesive_energy_eV": {"PBEsol": 1.58, "r²SCAN+rVV10": 1.69, "RPBE": 0.74}, "clean_slab_in_PBEsol": {"work_function_eV": 5.13}, "notes_on_the_results": {"doubts": ["The program questioned the state or energy of the clean slab in r²SCAN+rVV10 (lower_energy_magnetic_state, unconfirmed_state).", "The clean slab is magnetic in r²SCAN+rVV10, which may be an artefact, and the energies there include whatever of that magnetism the metal quenches."]}, "run_times": ["relaxations with a learned potential, and not DFT, 6 runs (85 to 86 atoms): 1 to 5 s each on one shared H100.", "search for a cluster's structures on the learned potential PET-MAD-S v1.6.0, 2 runs (85 to 86 atoms): 209 to 421 s each on 8 vCPUs (AMD EPYC).", "search for a cluster's structures on the learned potential PET-OMat-S v1.0.0, 2 runs (85 to 86 atoms): 100 to 282 s each on 8 vCPUs (AMD EPYC).", "PBEsol points of a first look at a cluster, in the DFT code, 7 runs (85 to 86 atoms): 81 to 214 s each on 8 vCPUs (AMD EPYC, AMD EPYC 9755, Intel Xeon).", "PBEsol points of a first look at a cluster (first steps chosen on PET-MAD-S v1.6.0, corrected to them), in the DFT code, 6 runs (85 to 86 atoms): 107 to 180 s each on 8 vCPUs (AMD EPYC, AMD EPYC 9755, Intel Xeon).", "PBEsol points of a first look at a cluster (first steps chosen on PET-OMat-S v1.0.0, corrected to them), in the DFT code, 7 runs (85 to 86 atoms): 76 to 221 s each on 8 vCPUs (AMD EPYC, AMD EPYC 9755, Intel Xeon).", "PBEsol points that relax a cluster (first steps chosen on PET-MAD-S v1.6.0, corrected to them), in the DFT code, 4 runs (85 to 86 atoms): 175 to 394 s each on 8 vCPUs (AMD EPYC, Intel Xeon).", "PBEsol points that relax a cluster, with the search for lower states (first steps chosen on PET-MAD-S v1.6.0, corrected to them), in the DFT code, 2 runs (85 to 86 atoms): 706 to 766 s each on 16 vCPUs (AMD EPYC).", "PBEsol points that relax a cluster, with the search for lower states, in the DFT code, 2 runs (86 atoms): 685 to 1,131 s each on 16 vCPUs (AMD EPYC, Intel Xeon).", "PBEsol points that relax a cluster, with the search for lower states (first steps chosen on PET-OMat-S v1.0.0, corrected to them), in the DFT code (86 atoms): 1,720 s on 16 vCPUs (Intel Xeon).", "r²SCAN+rVV10 points that relax a cluster, with the search for lower states (first steps chosen on PET-MAD-S v1.6.0, corrected to them), in the DFT code, 2 runs (85 to 86 atoms): 4,523 to 5,175 s each on 16 vCPUs (AMD EPYC).", "RPBE points that relax a cluster, with the search for lower states (first steps chosen on PET-MAD-S v1.6.0, corrected to them), in the DFT code, 2 runs (85 to 86 atoms): 915 to 1,138 s each on 16 vCPUs (AMD EPYC, Intel Xeon).", "PBEsol single points of a cluster lifted off its slab, with the search for lower states, in the DFT code, 2 runs (2 atoms): 17 to 19 s each on 8 vCPUs (Intel Xeon).", "r²SCAN+rVV10 points that relax a cluster, with the search for lower states, in the DFT code (86 atoms): 5,462 s on 16 vCPUs (AMD EPYC).", "RPBE points that relax a cluster, with the search for lower states, in the DFT code (86 atoms): 1,264 s on 16 vCPUs (Intel Xeon).", "r²SCAN+rVV10 relaxation of a clean slab (84 atoms): 3,767 s on 16 vCPUs (AMD EPYC).", "PBEsol relaxation of a clean slab, 2 runs (84 atoms): 87 to 429 s each on 16 vCPUs (AMD EPYC).", "test of whether clusters break a slab's bonds, on the learned potential PET-MAD-S v1.6.0 (88 atoms): 78 s on 4 vCPUs (AMD EPYC).", "test of whether clusters break a slab's bonds, on the learned potential PET-OMat-S v1.0.0 (88 atoms): 46 s on 4 vCPUs (Intel Xeon).", "drawing of a cluster's random starts, 14 runs (85 to 90 atoms): 2 to 7 s each on 4 vCPUs (Intel Xeon).", "RPBE relaxation of a clean slab, 2 runs (84 atoms): 118 to 482 s each on 16 vCPUs (AMD EPYC).", "PBEsol single point of a clean slab, with the search for lower states, in the DFT code (84 atoms): 392 s on 16 vCPUs (AMD EPYC).", "PBEsol states of a free atom in the DFT code (1 atoms): 13 s on 8 vCPUs (AMD EPYC).", "PBEsol relaxation of a bulk metal in the DFT code (2 atoms): 9 s on 8 vCPUs (AMD EPYC).", "r²SCAN+rVV10 single point of a clean slab, with the search for lower states, in the DFT code (84 atoms): 2,877 s on 16 vCPUs (AMD EPYC).", "r²SCAN+rVV10 states of a free atom in the DFT code (1 atoms): 29 s on 8 vCPUs (AMD EPYC).", "r²SCAN+rVV10 relaxation of a bulk metal in the DFT code (2 atoms): 12 s on 8 vCPUs (AMD EPYC).", "RPBE single point of a clean slab, with the search for lower states, in the DFT code (84 atoms): 492 s on 16 vCPUs (AMD EPYC).", "RPBE states of a free atom in the DFT code (1 atoms): 15 s on 8 vCPUs (AMD EPYC).", "RPBE relaxation of a bulk metal in the DFT code (2 atoms): 10 s on 8 vCPUs (AMD EPYC)."]}